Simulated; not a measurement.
{"series": "Selective deposition: each precursor on a layer of SiMe₂(tBu)(NMe₂) [(tert-butyl)(dimethylamino)dimethylsilane] on bare Ru(0001)", "what_changes": "the precursor", "about": "These values are gathered from the members' own records, and the series may have further members that aren't given here. A pair of members is compared in the methods that have both. The methods disagree on it if two put it in opposite orders, each by more than any stated margin, and it's otherwise too close to tell if one is within that margin. Signs are counted likewise. A percentage is null where the mean size is within the margin. Agreement between methods doesn't show that they're right.", "quantities": [{"quantity": "the whole precursor's adsorption energy on the full layer, in eV", "methods_and_checks": ["Plane-wave PAW DFT on slabs in the DFT code. Learned potentials proposed the structures, r²SCAN+rVV10 converged them, and any other method is a single point on those. Energies have no zero-point terms. Each member has the fastest of its searched reactions, by transition-state theory at 250 °C and 10 Pa, so the sort can change along the series. A product can fall back until its by-product leaves, or until a further step uses it up, which is assumed to take a second. An H atom that splits off an arriving molecule on a metal is assumed not to return. The layer is one packing in a small periodic cell, on an ideal slab, and a missing molecule repeats in every cell. A real layer has a range of gaps, and boundaries and dirt, and can spread aside to make room. A co-reactant can also change it, as by hydrolysing a silane's remaining ligands. So these numbers don't say whether a real film grows. No barrier in a layer has been checked against a measurement. Forty cases on layers were searched again, from another seed and with twice the effort. In r²SCAN+rVV10, 76 bound states moved by 0.06 eV on average (5% of the binding), and three were lower by 0.2 to 0.9 eV. 126 reactions' tops moved by 0.15 eV (13% of their mean distance from the gas's level): 12 were lower by 0.2 to 1.3 eV, and 14 higher by 0.2 to 1.0. So the fastest rate at 250 °C moved over a hundredfold on 17 of 75 faces. Both searches share their potentials and their rules for sites, and can miss the same path. These are calculated steps on ideal slabs, and no forecast of whether or where a film grows, even where the methods agree. A rule that we built on such steps called 22 of 50 published cases of selective deposition rightly (44%), where always saying “no selectivity” gets 25."], "members": [{"member": "HfCl₄ [hafnium tetrachloride]", "note": "It binds more strongly beyond a barrier to its entry.", "r²SCAN+rVV10": -0.49, "rev-vdW-DF2": -0.43, "optB88-vdW": -0.64}, {"member": "Ru(EtCp)₂ [bis(ethylcyclopentadienyl)ruthenium]", "r²SCAN+rVV10": -0.86, "rev-vdW-DF2": -0.75, "optB88-vdW": -1.06}, {"member": "Ru(tmm)(CO)₃ [tricarbonyl(trimethylenemethane)ruthenium]", "note": "It binds more strongly beyond a barrier to its entry.", "r²SCAN+rVV10": -0.63, "rev-vdW-DF2": -0.54, "optB88-vdW": -0.79}], "agreement": {"margin": 0.1, "all methods": {"on_each_member's_sign": {"agree": 3, "disagree": 0}, "on_each_pair's_order": {"agree": 3, "disagree": 0}}, "rev-vdW-DF2 against r²SCAN+rVV10": {"on_each_member's_sign": {"agree": 3, "disagree": 0}, "on_each_pair's_order": {"agree": 3, "disagree": 0}, "mean_difference": 0.0867, "mean_absolute_difference_as_percent_of_the_mean_size": 13.1, "mean_absolute_difference_in_changes_between_members_as_percent_of_their_mean_size": 13.5}, "optB88-vdW against r²SCAN+rVV10": {"on_each_member's_sign": {"agree": 3, "disagree": 0}, "on_each_pair's_order": {"agree": 3, "disagree": 0}, "mean_difference": -0.17, "mean_absolute_difference_as_percent_of_the_mean_size": 25.8, "mean_absolute_difference_in_changes_between_members_as_percent_of_their_mean_size": 13.5}}}, {"quantity": "the energy of the fastest reaction's top on the full layer, from the reactants, in eV", "methods_and_checks": ["Plane-wave PAW DFT on slabs in the DFT code. Learned potentials proposed the structures, r²SCAN+rVV10 converged them, and any other method is a single point on those. Energies have no zero-point terms. Each member has the fastest of its searched reactions, by transition-state theory at 250 °C and 10 Pa, so the sort can change along the series. A product can fall back until its by-product leaves, or until a further step uses it up, which is assumed to take a second. An H atom that splits off an arriving molecule on a metal is assumed not to return. The layer is one packing in a small periodic cell, on an ideal slab, and a missing molecule repeats in every cell. A real layer has a range of gaps, and boundaries and dirt, and can spread aside to make room. A co-reactant can also change it, as by hydrolysing a silane's remaining ligands. So these numbers don't say whether a real film grows. No barrier in a layer has been checked against a measurement. Forty cases on layers were searched again, from another seed and with twice the effort. In r²SCAN+rVV10, 76 bound states moved by 0.06 eV on average (5% of the binding), and three were lower by 0.2 to 0.9 eV. 126 reactions' tops moved by 0.15 eV (13% of their mean distance from the gas's level): 12 were lower by 0.2 to 1.3 eV, and 14 higher by 0.2 to 1.0. So the fastest rate at 250 °C moved over a hundredfold on 17 of 75 faces. Both searches share their potentials and their rules for sites, and can miss the same path. These are calculated steps on ideal slabs, and no forecast of whether or where a film grows, even where the methods agree. A rule that we built on such steps called 22 of 50 published cases of selective deposition rightly (44%), where always saying “no selectivity” gets 25."], "members": [{"member": "HfCl₄ [hafnium tetrachloride]", "note": "HfCl₄ → HfCl₃* + Cl*. Its top is a constrained structure, and no saddle. Somewhere on its path inhibitors have moved across the face, with no barrier calculated for that.", "r²SCAN+rVV10": 0.68, "rev-vdW-DF2": 0.88, "optB88-vdW": 0.41}, {"member": "Ru(EtCp)₂ [bis(ethylcyclopentadienyl)ruthenium]", "note": "Ru(EtCp)₂ → C₁₄H₁₇Ru* + H*, by C–H scission. Somewhere on its path inhibitors have moved across the face, with no barrier calculated for that.", "r²SCAN+rVV10": 1.1, "rev-vdW-DF2": 1.49, "optB88-vdW": 1.18}, {"member": "Ru(tmm)(CO)₃ [tricarbonyl(trimethylenemethane)ruthenium]", "note": "Ru(tmm)(CO)₃ → C₇H₅O₃Ru* + H*, by C–H scission. Somewhere on its path inhibitors have moved across the face, with no barrier calculated for that.", "r²SCAN+rVV10": 0.76, "rev-vdW-DF2": 1.14, "optB88-vdW": 1.01}], "agreement": {"margin": 0.1, "all methods": {"on_each_member's_sign": {"agree": 3, "disagree": 0}, "on_each_pair's_order": {"agree": 2, "disagree": 0, "too_close_to_tell": 1}}, "rev-vdW-DF2 against r²SCAN+rVV10": {"on_each_member's_sign": {"agree": 3, "disagree": 0}, "on_each_pair's_order": {"agree": 2, "disagree": 0, "too_close_to_tell": 1}, "mean_difference": 0.323, "mean_absolute_difference_as_percent_of_the_mean_size": 38.2, "mean_absolute_difference_in_changes_between_members_as_percent_of_their_mean_size": 45.2}, "optB88-vdW against r²SCAN+rVV10": {"on_each_member's_sign": {"agree": 3, "disagree": 0}, "on_each_pair's_order": {"agree": 2, "disagree": 0, "too_close_to_tell": 1}, "mean_difference": 0.02, "mean_absolute_difference_as_percent_of_the_mean_size": 23.6, "mean_absolute_difference_in_changes_between_members_as_percent_of_their_mean_size": 123.8}}}, {"quantity": "the whole precursor's adsorption energy on the layer with one molecule missing, in eV", "methods_and_checks": ["Plane-wave PAW DFT on slabs in the DFT code. Learned potentials proposed the structures, r²SCAN+rVV10 converged them, and any other method is a single point on those. Energies have no zero-point terms. Each member has the fastest of its searched reactions, by transition-state theory at 250 °C and 10 Pa, so the sort can change along the series. A product can fall back until its by-product leaves, or until a further step uses it up, which is assumed to take a second. An H atom that splits off an arriving molecule on a metal is assumed not to return. The layer is one packing in a small periodic cell, on an ideal slab, and a missing molecule repeats in every cell. A real layer has a range of gaps, and boundaries and dirt, and can spread aside to make room. A co-reactant can also change it, as by hydrolysing a silane's remaining ligands. So these numbers don't say whether a real film grows. No barrier in a layer has been checked against a measurement. Forty cases on layers were searched again, from another seed and with twice the effort. In r²SCAN+rVV10, 76 bound states moved by 0.06 eV on average (5% of the binding), and three were lower by 0.2 to 0.9 eV. 126 reactions' tops moved by 0.15 eV (13% of their mean distance from the gas's level): 12 were lower by 0.2 to 1.3 eV, and 14 higher by 0.2 to 1.0. So the fastest rate at 250 °C moved over a hundredfold on 17 of 75 faces. Both searches share their potentials and their rules for sites, and can miss the same path. These are calculated steps on ideal slabs, and no forecast of whether or where a film grows, even where the methods agree. A rule that we built on such steps called 22 of 50 published cases of selective deposition rightly (44%), where always saying “no selectivity” gets 25."], "members": [{"member": "HfCl₄ [hafnium tetrachloride]", "r²SCAN+rVV10": -3.18, "rev-vdW-DF2": -2.67, "optB88-vdW": -2.74}, {"member": "Ru(EtCp)₂ [bis(ethylcyclopentadienyl)ruthenium]", "r²SCAN+rVV10": -1.77, "rev-vdW-DF2": -1.4, "optB88-vdW": -1.52}, {"member": "Ru(tmm)(CO)₃ [tricarbonyl(trimethylenemethane)ruthenium]", "r²SCAN+rVV10": -3.33, "rev-vdW-DF2": -2.72, "optB88-vdW": -2.54}], "agreement": {"margin": 0.1, "all methods": {"on_each_member's_sign": {"agree": 3, "disagree": 0}, "on_each_pair's_order": {"agree": 2, "disagree": 1}}, "rev-vdW-DF2 against r²SCAN+rVV10": {"on_each_member's_sign": {"agree": 3, "disagree": 0}, "on_each_pair's_order": {"agree": 2, "disagree": 0, "too_close_to_tell": 1}, "mean_difference": 0.497, "mean_absolute_difference_as_percent_of_the_mean_size": 18.0, "mean_absolute_difference_in_changes_between_members_as_percent_of_their_mean_size": 15.4}, "optB88-vdW against r²SCAN+rVV10": {"on_each_member's_sign": {"agree": 3, "disagree": 0}, "on_each_pair's_order": {"agree": 2, "disagree": 1}, "mean_difference": 0.493, "mean_absolute_difference_as_percent_of_the_mean_size": 17.9, "mean_absolute_difference_in_changes_between_members_as_percent_of_their_mean_size": 34.6}}}, {"quantity": "the energy of the fastest reaction's top on the layer with one molecule missing, from the reactants, in eV", "methods_and_checks": ["Plane-wave PAW DFT on slabs in the DFT code. Learned potentials proposed the structures, r²SCAN+rVV10 converged them, and any other method is a single point on those. Energies have no zero-point terms. Each member has the fastest of its searched reactions, by transition-state theory at 250 °C and 10 Pa, so the sort can change along the series. A product can fall back until its by-product leaves, or until a further step uses it up, which is assumed to take a second. An H atom that splits off an arriving molecule on a metal is assumed not to return. The layer is one packing in a small periodic cell, on an ideal slab, and a missing molecule repeats in every cell. A real layer has a range of gaps, and boundaries and dirt, and can spread aside to make room. A co-reactant can also change it, as by hydrolysing a silane's remaining ligands. So these numbers don't say whether a real film grows. No barrier in a layer has been checked against a measurement. Forty cases on layers were searched again, from another seed and with twice the effort. In r²SCAN+rVV10, 76 bound states moved by 0.06 eV on average (5% of the binding), and three were lower by 0.2 to 0.9 eV. 126 reactions' tops moved by 0.15 eV (13% of their mean distance from the gas's level): 12 were lower by 0.2 to 1.3 eV, and 14 higher by 0.2 to 1.0. So the fastest rate at 250 °C moved over a hundredfold on 17 of 75 faces. Both searches share their potentials and their rules for sites, and can miss the same path. These are calculated steps on ideal slabs, and no forecast of whether or where a film grows, even where the methods agree. A rule that we built on such steps called 22 of 50 published cases of selective deposition rightly (44%), where always saying “no selectivity” gets 25."], "members": [{"member": "HfCl₄ [hafnium tetrachloride]", "note": "HfCl₄ → HfCl₃* + Cl*. Its top is a constrained structure, and no saddle. Somewhere on its path inhibitors have moved across the face, with no barrier calculated for that.", "r²SCAN+rVV10": -2.95, "rev-vdW-DF2": -2.46, "optB88-vdW": -2.57}, {"member": "Ru(EtCp)₂ [bis(ethylcyclopentadienyl)ruthenium]", "note": "Ru(EtCp)₂ → C₁₄H₁₇Ru* + H*, by C–H scission. Somewhere on its path inhibitors have moved across the face, with no barrier calculated for that.", "r²SCAN+rVV10": -1.42, "rev-vdW-DF2": -1.02, "optB88-vdW": -1.14}, {"member": "Ru(tmm)(CO)₃ [tricarbonyl(trimethylenemethane)ruthenium]", "note": "Ru(tmm)(CO)₃ → its products* (Ru–C parted). It's taken to have no barrier, which DFT didn't test."}], "agreement": {"margin": 0.1, "all methods": {"on_each_member's_sign": {"agree": 2, "disagree": 0}, "on_each_pair's_order": {"agree": 1, "disagree": 0}}, "rev-vdW-DF2 against r²SCAN+rVV10": {"on_each_member's_sign": {"agree": 2, "disagree": 0}, "on_each_pair's_order": {"agree": 1, "disagree": 0}, "mean_difference": 0.445, "mean_absolute_difference_as_percent_of_the_mean_size": 20.4, "mean_absolute_difference_in_changes_between_members_as_percent_of_their_mean_size": 5.9}, "optB88-vdW against r²SCAN+rVV10": {"on_each_member's_sign": {"agree": 2, "disagree": 0}, "on_each_pair's_order": {"agree": 1, "disagree": 0}, "mean_difference": 0.33, "mean_absolute_difference_as_percent_of_the_mean_size": 15.1, "mean_absolute_difference_in_changes_between_members_as_percent_of_their_mean_size": 6.5}}}]}